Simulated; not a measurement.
{"title": "Diffusion of Ni through TiSi₂, as an interstitial", "series": ["Guests in TiSi₂, between the sites", "Ni in silicides, between the sites"], "method": "Plane-wave PAW DFT in our DFT code, in a neutral periodic cell of the ideal crystal, of fixed size, at 0 K, with no zero-point energy or spin–orbit coupling. The learned potential PET-OMat-S 1.0 proposed starting structures, and gives none of the values. r²SCAN relaxed them with quicker settings: a 2×2×2 k-mesh, a smearing of 0.2 eV, coarser grids, larger cores for a host's late metals, and plane waves that fade out around 390 eV. r²SCAN's energies are single points at those structures, on a 6×6×5 mesh (interpolated from a coarser one) with that cutoff at 510 eV and a search for lower electronic and magnetic states, and are extrapolated from a smearing of 0.1 eV to none. PBEsol, RPBE and optB86b-vdW gave single points on the coarse mesh, with spin only where r²SCAN has moments and with those structures stretched to each one's own lattice, and take r²SCAN's correction for the mesh.", "search": "The potential found 4 forms and tried 19 paths between them. r²SCAN then made 8 relaxations, screened the saddles that could matter by single points, and made 2 climbing-image elastic bands, from bent starts. No saddle's vibrations were calculated. The search lets the guest push out a host atom that stays near, but adds no other defect to the ideal crystal. This is diffusion through the perfect lattice, while in a real film grain boundaries are often much faster.", "definitions": "The migration barrier is the highest saddle of the lowest path found on which the guest can travel without end, over the defect's lowest form. The highest saddle over the guest's own element is the solution energy plus the barrier. The guest comes from face-centred cubic Ni, whose atoms' moments, in μB, are 0.7 in r²SCAN, 0.6 in PBEsol, 0.7 in RPBE and 0.6 in optB86b-vdW. A relaxation volume is by how much the defect would swell the crystal at a fixed shape (which the bulk modulus also assumes), and directions are on the conventional cell's three axes.", "known_errors": "Interstitials' barriers in compounds haven't been checked against measurements. In tests, a final mesh 1.6 times as dense moved 9 barriers by 0.01 eV on average (0.4% of their size, and 0.03 eV at most), and 21 vacancies' formation energies by 0.03 eV on average (1.4% of their size, and 0.13 eV at most). Cells of twice the size moved 14 barriers by 0.09 eV on average (3.0% of their size, and 0.39 eV at most), and 12 vacancies' formation energies by 0.07 eV on average (2.3% of their size, and 0.29 eV at most). VASP in our DFT code's place moved 7 barriers by 0.01 eV on average (0.3% of their size, and 0.02 eV at most), and 4 vacancies' formation energies by 0.01 eV on average (0.3% of their size, and 0.02 eV at most). The search can miss a lower path or form. Of 53 routes that a test searched again, twice as hard and with other potentials, 4 ended with a saddle or a resting form over 0.1 eV lower, and 2 with one that much higher, by up to 23% of the barrier. ", "host": {"name": "TiSi₂", "structure": "the C54 phase", "space_group": "Fddd (70)", "r²SCAN lattice constants, Å": [4.779, 8.227, 8.523], "r²SCAN bulk modulus, GPa": 151, "supercell": "96 sites, at least 11.85 Å from their images", "formation energy, eV per atom": {"r²SCAN": -0.53, "PBEsol": -0.67, "RPBE": -0.52, "optB86b-vdW": -0.55}, "r²SCAN mean Bader charges, e": {"Ti": 1.25, "Si": -0.62}, "r²SCAN chemical potentials, in eV from the pure elements'": {"Ti-rich": {"Ti": 0.0, "Si": -0.79}, "Si-rich": {"Ti": -1.59, "Si": 0.0}}}, "values": {"migration barrier, eV": {"r²SCAN": 1.88, "PBEsol": 1.9, "RPBE": 1.74, "optB86b-vdW": 1.79}, "solution energy, eV": {"r²SCAN": 0.42, "PBEsol": 0.56, "RPBE": 0.51, "optB86b-vdW": 0.47}, "highest saddle over the guest's own element, eV": {"r²SCAN": 2.3, "PBEsol": 2.46, "RPBE": 2.25, "optB86b-vdW": 2.26}, "directions": "That barrier is for travel in all three dimensions.", "agreement": "r²SCAN, PBEsol, RPBE and optB86b-vdW put the migration barrier from 1.74 to 1.90 eV, a spread of 9% of r²SCAN's value."}, "rates": {"about": "Each is log₁₀ of a rate in s⁻¹, as ν exp(−E/kT) with that functional's energy. ν is 5.1 THz, the frequency in a sine-shaped well of the limiting hop's r²SCAN height, length and mass. That leaves out the entropy and the number of equivalent hops, which can add two or more decades, and an error of 0.1 eV is 0.75 decades at 400 °C.", "one interstitial's passages over the highest saddle": {"100 °C": {"r²SCAN": -12.7, "PBEsol": -13.0, "RPBE": -10.7, "optB86b-vdW": -11.5}, "400 °C": {"r²SCAN": -1.4, "PBEsol": -1.5, "RPBE": -0.3, "optB86b-vdW": -0.7}, "800 °C": {"r²SCAN": 3.9, "PBEsol": 3.8, "RPBE": 4.5, "optB86b-vdW": 4.3}}}, "the lowest form, in r²SCAN": {"form": "The guest lies off the sites, 1.62 Å from the nearest.", "guest's nearest atoms' distances, Å": {"Si": [2.06, 2.06, 2.14, 2.14], "Ti": [2.55, 2.55]}, "guest's Bader charge, e": -2.03, "guest's Bader volume, Å³": 15.5, "guest's moment, μB": 0.0, "relaxation volume, Å³": 15.8, "atoms around the guest (x y z from it, Å)": "Si -1.55 -0.83 1.06; Si 1.55 0.85 1.06; Si 0.10 -1.55 -1.47; Si -0.10 1.55 -1.47; Ti 1.20 -2.09 0.83; Ti -1.20 2.09 0.83; Ti -2.38 -0.01 -1.30; Ti 2.38 0.01 -1.30; Ti 0.00 0.00 2.96"}, "the highest saddle, in r²SCAN": {"on a hop in which": "the guest moves 2.42 Å", "guest's nearest atoms' distances, Å": {"Si": [2.09, 2.24, 2.43, 2.47], "Ti": [2.39, 2.64, 2.7]}, "guest's moment, μB": 0.0, "relaxation volume, Å³": 17.4, "atoms around the guest (x y z from it, Å)": "Si 1.62 -1.00 -0.87; Si -0.81 0.47 2.03; Ti -2.06 1.20 -0.16; Si 0.42 2.39 -0.16; Si -1.89 -1.57 -0.15; Ti -0.74 -0.95 -2.35; Ti 1.64 -0.94 1.93; Si -0.75 1.80 -2.29; Ti 2.84 1.15 -0.17; Ti 0.40 -3.05 -0.17; Si 1.73 0.65 -2.47; Si -0.76 -2.27 1.95; Si 1.59 1.82 1.96"}, "path": {"about": "Energies here are r²SCAN's with the quicker settings, over form A, which is the lowest with the final ones. These hops can be repeated without end, and each round advances the guest by 2.38 Å along [1 1 0] on average.", "forms": {"A": {"energy, eV": 0.0, "form": "The guest lies off the sites, 1.62 Å from the nearest."}}, "hops": [{"from": "A", "to": "A", "in which": "the guest moves 2.42 Å", "top, eV": 1.82}]}, "run_times": ["r²SCAN relaxation of the perfect supercell, in our DFT code (96 atoms): 31 s on 16 vCPUs (AMD EPYC).", "r²SCAN single points at the full cutoff, on the fine mesh with a search for lower electronic states, and on the coarse mesh, in our DFT code, 3 runs (96 to 97 atoms): 523 to 652 s each on 16 vCPUs (AMD EPYC).", "single points in PBEsol, RPBE, optB86b-vdW, in our DFT code, 2 runs (96 to 97 atoms): 70 to 150 s each on 8 vCPUs (AMD EPYC).", "relaxations of a reference crystal or molecule in each functional, in our DFT code, 8 runs (1 to 8 atoms): 6 to 113 s each on 8 vCPUs (AMD EPYC).", "a search for forms and paths with the learned potential PET-OMat-S 1.0, which only proposes structures (97 atoms): 352 s on 8 vCPUs (AMD EPYC).", "a stretch of the search for the lowest path, which is many r²SCAN relaxations and elastic bands, in our DFT code (97 atoms): 1,150 s on 16 vCPUs (AMD EPYC)."]}